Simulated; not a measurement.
{"series": "The slip by 1/2[1 -1 1] on (1 1 0) in C11b MoSi2, by biaxial strain", "what_changes": "the biaxial strain", "about": "These values are gathered from the members' own records, and the series may have further members that aren't given here. A pair of members is compared in the methods that have both. The methods disagree on it if two put it in opposite orders, each by more than any stated margin, and it's otherwise too close to tell if one is within that margin. Signs are counted likewise. A percentage is null where the mean size is within the margin. Agreement between methods doesn't show that they're right.", "quantities": [{"quantity": "the highest energy on the straight path, in mJ/m²", "methods_and_checks": [{"for": ["−2% of biaxial strain", "+2% of biaxial strain"], "about": "r²SCAN relaxed a member in the DFT code, with plane waves and PAW, and any other functional is a single point on that structure, scaled to its own volume but for HSE06 and TASK. The strain lies in the fault's plane, and the crystal is free along the normal. The energy of slip hasn't been checked against measurements. The effect of strain or of carriers hasn't been checked against measurements."}, {"for": ["none"], "about": "r²SCAN relaxed a member in the DFT code, with plane waves and PAW, and any other functional is a single point on that structure, scaled to its own volume but for HSE06 and TASK. The energy of slip hasn't been checked against measurements."}], "members": [{"member": "−2% of biaxial strain", "r2SCAN": 2642.0, "PBEsol": 2490.0, "RPBE": 2315.0, "LDA": 2520.0}, {"member": "none", "r2SCAN": 2538.0, "PBEsol": 2384.0, "RPBE": 2209.0, "LDA": 2416.0}, {"member": "+2% of biaxial strain", "r2SCAN": 2394.0, "PBEsol": 2244.0, "RPBE": 2072.0, "LDA": 2275.0}], "agreement": {"margin": 5.0, "all methods": {"on_each_member's_sign": {"agree": 3, "disagree": 0}, "on_each_pair's_order": {"agree": 3, "disagree": 0}}, "PBEsol against r2SCAN": {"on_each_member's_sign": {"agree": 3, "disagree": 0}, "on_each_pair's_order": {"agree": 3, "disagree": 0}, "mean_difference": -152.0, "mean_absolute_difference_as_percent_of_the_mean_size": 6.0, "mean_absolute_difference_in_changes_between_members_as_percent_of_their_mean_size": 1.6}, "RPBE against r2SCAN": {"on_each_member's_sign": {"agree": 3, "disagree": 0}, "on_each_pair's_order": {"agree": 3, "disagree": 0}, "mean_difference": -326.0, "mean_absolute_difference_as_percent_of_the_mean_size": 12.9, "mean_absolute_difference_in_changes_between_members_as_percent_of_their_mean_size": 2.8}, "LDA against r2SCAN": {"on_each_member's_sign": {"agree": 3, "disagree": 0}, "on_each_pair's_order": {"agree": 3, "disagree": 0}, "mean_difference": -121.0, "mean_absolute_difference_as_percent_of_the_mean_size": 4.8, "mean_absolute_difference_in_changes_between_members_as_percent_of_their_mean_size": 1.2}}}, {"quantity": "the highest energy on the path that relaxes sideways, in mJ/m²", "methods_and_checks": [{"for": ["−2% of biaxial strain", "+2% of biaxial strain"], "about": "r²SCAN relaxed a member in the DFT code, with plane waves and PAW, and any other functional is a single point on that structure, scaled to its own volume but for HSE06 and TASK. The strain lies in the fault's plane, and the crystal is free along the normal. The energy of slip hasn't been checked against measurements. The effect of strain or of carriers hasn't been checked against measurements."}, {"for": ["none"], "about": "r²SCAN relaxed a member in the DFT code, with plane waves and PAW, and any other functional is a single point on that structure, scaled to its own volume but for HSE06 and TASK. The energy of slip hasn't been checked against measurements."}], "members": [{"member": "−2% of biaxial strain", "r2SCAN": 2333.0, "PBEsol": 2165.0, "RPBE": 2034.0, "LDA": 2208.0}, {"member": "none", "r2SCAN": 2238.0, "PBEsol": 2074.0, "RPBE": 1947.0, "LDA": 2118.0}, {"member": "+2% of biaxial strain", "r2SCAN": 2115.0, "PBEsol": 1955.0, "RPBE": 1831.0, "LDA": 1997.0}], "agreement": {"margin": 5.0, "all methods": {"on_each_member's_sign": {"agree": 3, "disagree": 0}, "on_each_pair's_order": {"agree": 3, "disagree": 0}}, "PBEsol against r2SCAN": {"on_each_member's_sign": {"agree": 3, "disagree": 0}, "on_each_pair's_order": {"agree": 3, "disagree": 0}, "mean_difference": -164.0, "mean_absolute_difference_as_percent_of_the_mean_size": 7.4, "mean_absolute_difference_in_changes_between_members_as_percent_of_their_mean_size": 3.7}, "RPBE against r2SCAN": {"on_each_member's_sign": {"agree": 3, "disagree": 0}, "on_each_pair's_order": {"agree": 3, "disagree": 0}, "mean_difference": -291.0, "mean_absolute_difference_as_percent_of_the_mean_size": 13.1, "mean_absolute_difference_in_changes_between_members_as_percent_of_their_mean_size": 6.9}, "LDA against r2SCAN": {"on_each_member's_sign": {"agree": 3, "disagree": 0}, "on_each_pair's_order": {"agree": 3, "disagree": 0}, "mean_difference": -121.0, "mean_absolute_difference_as_percent_of_the_mean_size": 5.4, "mean_absolute_difference_in_changes_between_members_as_percent_of_their_mean_size": 3.2}}}]}